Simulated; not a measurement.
{"formula": "Y6Ru5Rh", "space_group": "Immm", "property": "Bader charges", "method": {"name": "r²SCAN, with Bader's analysis of the density", "program": "our DFT code", "known_error": "In our tests on over 100 crystals, our DFT code's and VASP's mean charges of an element differed by 0.01 e in the median, and by about 0.3 e at most, in perchlorates, where our DFT code's match a calculation with all the electrons."}, "notes": ["A Bader charge is not an oxidation state: in a salt it's usually smaller, and in an alloy it also counts how the atoms share the space.", "Our own script averages the atoms' charges, and gives any maximum of the density on a bond between two like atoms of a non-metal or metalloid to those atoms.", "Electrons between the atoms, as in an electride, count as an atom's unless the density has a maximum there."], "values": {"mean_charges_e": {"Y": 1.52, "Ru": -1.52, "Rh": -1.53}, "mean_basin_volumes_Å3": {"Y": 14.3, "Ru": 24.8, "Rh": 24.8}}, "structure": {"cell": {"a": 4.804, "b": 6.784, "c": 14.403}, "sites": [["Y", "4g", 0, 0.2479, 0], ["Y", "8l", 0, 0.2511, 0.3325], ["Ru", "2b", 0, 0.5, 0.5], ["Ru", "4i", 0, 0, 0.166], ["Ru", "4j", 0.5, 0, 0.3336], ["Rh", "2c", 0.5, 0.5, 0]], "relaxed_in": "r²SCAN", "starting_structure": "a guess, made by putting other elements into another crystal's structure, and relaxing or resizing it with learned potentials"}, "ground_state": {"method": "r²SCAN", "program": "our DFT code", "energy_above_hull_meV_per_atom": 18, "magnetic_order": "none"}, "run_times": {"this_property": ["Our DFT code, r²SCAN single point with Bader charges (12 atoms, 432 k-points): 15 s on 16 vCPUs (AMD EPYC)."]}}